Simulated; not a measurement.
{"formula": "Ta2MnB2", "space_group": "Immm", "property": "plasma frequency and Fermi velocity", "method": {"name": "r²SCAN", "program": "The DFT code and BoltzTraP2 26.3.1", "known_error": "In our tests on 28 metals, its plasma frequencies missed the measured ones by 13% in the median and were mostly too high, most of all in the magnets Fe and FeSn, at 1.7 and 2.6 times the measured."}, "notes": ["BoltzTraP2 interpolated the bands from 735 irreducible k-points. The sums over the Fermi surface are at 300 K, without spin–orbit coupling. The plasma frequency is Drude's, unscreened. All electrons are taken to have one mean free path λ, which isn't calculated. Correlations that make electrons heavier are left out.", "These are the figures of the magnetic order that is given, and can change much with that order.", "The remaining notes are on the crystal's structure and ground state.", "r²SCAN can give a metal moments that are too large, or that the real one lacks, and can choose the wrong order."], "caution": "The crystal's structure or ground state is in some doubt; see the notes after the results.", "values": {"plasma_frequency_eV": 3.28, "rms_fermi_velocity_1e5_m_per_s": 3.13, "resistivity_times_mean_free_path_1e-16_ohm_m2": 15.9, "lowest_plasma_frequency_eV": 2.65, "highest_plasma_frequency_eV": 3.81, "resistivity_times_mean_free_path_along_best_axis_1e-16_ohm_m2": 12.1, "resistivity_times_mean_free_path_along_worst_axis_1e-16_ohm_m2": 22.9}, "structure": {"cell": {"a": 3.274, "b": 4.764, "c": 7.256}, "sites": [["Ta", "4i", 0, 0, 0.2915], ["Mn", "2b", 0, 0.5, 0.5], ["B", "4g", 0, 0.3061, 0]], "relaxed_in": "r²SCAN", "starting_structure": "a guess, made by putting other elements into a known structure and scaling its cell"}, "ground_state": {"method": "r²SCAN", "program": "dft", "energy_above_hull_meV_per_atom": 42, "magnetic_order": "antiferromagnetic"}, "notes_on_the_results": {"notes": ["The plasma frequency is 3.81 eV along b, 3.26 along a and 2.65 along c, with a root mean square of 3.28. On their own k-mesh, these sums have 0.47 states per eV and atom at the Fermi level.", "The resistivity times λ is 12.1 × 10⁻¹⁶ Ω m² along b, 16.1 along a and 22.9 along c, with a harmonic mean of 15.9.", "The remaining notes are on the crystal's structure and ground state.", "Another structure of this formula, one built by analogy with a form of Ta₂CrB₂, in space group P4/mbm, lies 32 meV per atom below the crystal.", "Against the structure on which the magnetic orders were first compared, the lowest one's relaxation strains the crystal by up to 1.1%."]}, "run_times": {"this_property": ["r²SCAN single point with band energies, 5 runs (10 atoms, 800 k-points, spin-polarised): from 17 s (bands at 735 k-points) to 51 s (bands at 320 k-points) on 16 vCPUs, summing to 2.2 min.", "BoltzTraP2, band interpolation and Boltzmann transport, 3 runs (10 atoms, 10 bands): from 6 s (126 irreducible k-points) to 8 s (735 irreducible k-points) on 4 vCPUs (AMD EPYC), summing to 21 s.", "Together these used 37 vCPU-minutes."]}}